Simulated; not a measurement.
{"property": "local vibrational modes of a defect", "host": "monoclinic ZrO₂", "formula": "ZrO2", "defect": "N on a site of O paired with Sc on a site of Zr", "symbol": "N_O–Sc_Zr", "charge": "+4", "space_group_of_the_host": "P2_1/c", "series": ["Local modes of N on a site of O paired with another defect, in monoclinic ZrO₂", "Local modes of N_O–Sc_Zr in monoclinic ZrO₂, by charge", "Local modes of N_O–Sc_Zr(+4) across hosts"], "method": "Every value is calculated by DFT, and not measured, in the plane-wave PAW program VASP 6.6.1, and is in the meta-GGA r²SCAN unless it's under another method's name. The cell has 144 sites, on the lattice of r²SCAN in our DFT code, with one mean-value k-point, a cutoff of 500 eV and the PAW files N_GW_new, O_GW_new, Sc_sv_GW and Zr_sv_GW. Its charge has a uniform background, and its forces no correction for that. Each run began with a rough one in PBEsol, from neutral atoms, whose mismatch in charge can set off a BRMIX warning there. The form and spin that it starts from were the lowest at this charge in HSE06, in a search of many sites, shapes and spins in our DFT code, on an earlier build, in which this charge is stable for some Fermi levels. That leaves out states whose carrier spreads into the host's bands. Such a search misses a lower form in about 4% of cases. r²SCAN relaxed that start, and moved the light atom (N#1) by ±0.02 Å along three axes. The other force constants began as the perfect supercell's in r²SCAN, with guessed springs for new bonds. Those that a local mode needs were then calculated, by further moves along it, until at least 95% of it lay along calculated moves. That analysis is by our own code. To compare methods, r²SCAN, the screened hybrid HSE06 and the GGAs PBEsol and RPBE were each set to relax the defect in a cell of 72 sites with one k-point, and to move it there along the highest of those modes, up to three (only the highest of a degenerate set), allowing for a small change in their shape. All keep that one lattice. Each method's own would change its values. There is no dispersion term, spin–orbit coupling, temperature or zero-point expansion of the lattice.", "lab_check": "For modes of heavier atoms, r²SCAN passed a check against 45 measured lines in semiconductors, with none in an oxide. It found no mode for one. Its harmonic values of the rest were 2.0% off on average and 9% at worst, and its changes between defects in one host were 8% off, with the right sign in 269 of the 270 that were over 3%. HSE06 was about 2% off, and PBEsol and RPBE 3 to 4% too low. Over both H and heavier atoms, 45 isotope shifts were 4.6% off. Most of the measured lines were read in abstracts, reviews and tables, and no mode in a gap of the host's bands was among them.", "known_error": "Most defects' modes in such crystals differ by under 3% between this cell and a smaller one. But among those for which the smaller was given up, as here, they differed by up to 15%, and no cell larger than this one was tried. Harder PAW files at 950 eV changed 115 defects' modes by 0.5% on average and 7% at most. Moving every atom changed three defects' by at most 0.2%. A mode near a band's edge can count as local in one cell and not in another, and one can be missed if it's weakly localised, above all in a gap, or if it lies mostly on a displaced neighbour. Under 1,000 cm⁻¹ HSE06's values, which come from its forces, are now and then rough. ", "definitions": "A local mode here lies outside the perfect crystal's phonon bands (over 1% above their top, or in a gap and 2.5% clear of them), and has at least 30% of its kinetic energy on the light atoms and their neighbours. The defect's other atoms may have modes of their own, which are given apart, and only where they were calculated and lie over 2% above the bands. The point group is that of the atoms within about 3 Å of the defect, to 0.05 Å. Modes that it makes degenerate are given as one, at their mean, since the cell's shape and its k-points can split them, and can lower the point group too. Wavenumbers are harmonic unless they're called anharmonic, and are for each element's commonest isotope. Whether a mode shows in infrared absorption or Raman scattering isn't calculated. A light atom's force constants and own wavenumbers are with every other atom held, along its three principal axes, and aren't lines of a spectrum. Its quartiles are those of the wavenumbers among which its kinetic energy along that axis is shared once all atoms move. Inside the host's bands these are rough, since they rest mostly on the perfect crystal's force constants, and are no sharp lines. A small v is a vacancy.", "notes": ["In the search r²SCAN preferred a somewhat different structure, so in r²SCAN this one may be metastable.", "A smaller cell, of 72 sites, was tried first and given up. A light atom's bond came out 4.3% off the search's."], "structure_in_r²SCAN": {"shape": "One N lies between the sites, with 3 O at 1.40 to 1.50 Å, 1 Sc at 2.66 Å and 2 Zr at 2.69 to 2.85 Å. One Sc lies 0.43 Å from a 7-fold site of Zr, with 6 O at 2.00 to 2.20 Å and 1 N at 2.66 Å. A 3-fold site of O is empty, 2.72 Å from the N and 2.45 Å from the Sc. Those two atoms are 2.66 Å apart. Of the host's other atoms, these have drawn apart: O–Zr from 2.26 to 3.03 Å.", "point_group": "C1", "atoms_Å": {"N#1": "0.000 0.000 0.000", "O#2": "0.672 0.959 -0.761", "O#3": "0.935 -1.014 0.218", "O#4": "-0.913 -0.655 -0.990", "Sc#5": "2.627 0.329 -0.217", "Zr#6": "-0.769 -2.567 0.200", "Zr#7": "-0.441 0.767 -2.705"}, "largest_force_left_eV/Å": 0.008}, "electrons_in_r²SCAN": {"net_spin_μB": 0, "least_gap_within_one_spin_at_the_k_point_eV": 4.15, "energies_of_other_net_spins_above_it_unrelaxed_with_72_sites_and_one_k_point_eV": {"2 μB": 4.35}}, "top_of_the_host's_phonon_bands_in_r²SCAN": "806 cm⁻¹, from the force constants of a perfect cell of 144 sites. Those lack the long-range field of the longest longitudinal optical waves, which may lie higher, or in a gap. Without that field a gap among the optical bands can also close, and a mode in it then isn't listed.", "local_modes": [{"r²SCAN_wavenumber_cm⁻¹": 986, "degeneracy": 1, "lies": "22% above the host's phonon bands", "shares_of_its_kinetic_energy": {"N#1": 0.69, "O#2": 0.16, "O#3": 0.12, "O#4": 0.03}, "moves_for_a_longest_of_1": {"N#1": "-0.75 0.09 0.65", "O#2": "0.33 0.14 -0.28", "O#3": "0.33 -0.16 -0.10", "O#4": "0.01 -0.06 -0.19"}, "changes_of_bonds_with_those_moves": {"N#1–O#3": 0.79, "N#1–O#2": 1.06, "N#1–O#4": 0.16, "N#1–Sc#5": 0.8, "N#1–Zr#6": -0.18, "N#1–Zr#7": 0.48}, "isotopes_in_r²SCAN": [{"change": "¹⁵N in place of ¹⁴N at N#1", "wavenumber_cm⁻¹": 964, "shift_cm⁻¹": -22.5}], "by_method_with_72_sites_and_one_k_point_cm⁻¹": {"r²SCAN": 987, "HSE06": 1039, "PBEsol": 969, "RPBE": 963}, "methods'_range_as_%_of_their_mean": 7.7}, {"r²SCAN_wavenumber_cm⁻¹": 877, "degeneracy": 1, "lies": "9% above the host's phonon bands", "shares_of_its_kinetic_energy": {"N#1": 0.63, "O#3": 0.17, "O#2": 0.08, "O#4": 0.04}, "moves_for_a_longest_of_1": {"N#1": "-0.14 0.93 -0.34", "O#2": "-0.06 -0.23 0.24", "O#3": "0.27 -0.40 0.04", "O#4": "-0.02 -0.22 0.08", "Sc#5": "-0.01 0.04 -0.02"}, "changes_of_bonds_with_those_moves": {"N#1–O#3": 1.3, "N#1–O#2": -1.08, "N#1–O#4": 0.15, "N#1–Zr#6": 0.9, "N#1–Zr#7": -0.61}, "isotopes_in_r²SCAN": [{"change": "¹⁵N in place of ¹⁴N at N#1", "wavenumber_cm⁻¹": 859, "shift_cm⁻¹": -18.4}, {"change": "¹⁸O in place of ¹⁶O at O#3", "wavenumber_cm⁻¹": 869, "shift_cm⁻¹": -8.0}], "by_method_with_72_sites_and_one_k_point_cm⁻¹": {"r²SCAN": 881, "HSE06": 984, "PBEsol": 876, "RPBE": 846}, "methods'_range_as_%_of_their_mean": 15.4}], "light_atoms_in_r²SCAN": [{"atom": "N#1", "neighbours_Å": {"O#3": 1.396, "O#2": 1.396, "O#4": 1.497, "Sc#5": 2.657, "Zr#6": 2.688, "Zr#7": 2.846}, "principal_axes": [{"axis": "-0.72 0.07 0.69", "force_constant_eV/Å²": 37.4, "own_wavenumber_cm⁻¹": 852, "quartiles_cm⁻¹": [590, 990, 990]}, {"axis": "0.08 -0.98 0.18", "force_constant_eV/Å²": 28.3, "own_wavenumber_cm⁻¹": 741, "quartiles_cm⁻¹": [360, 880, 880]}, {"axis": "0.69 0.18 0.70", "force_constant_eV/Å²": 20.1, "own_wavenumber_cm⁻¹": 624, "quartiles_cm⁻¹": [380, 630, 800]}]}], "bonds_by_method_with_72_sites_and_one_k_point_Å": {"mean from N#1 to O#3 and O#2": {"r²SCAN": 1.397, "HSE06": 1.385, "PBEsol": 1.394, "RPBE": 1.405}}, "host_crystal": {"primitive_cell_Å": ["5.1534 0.0000 -0.0098", "0.0000 5.2249 0.0000", "-0.8617 0.0000 5.2606"], "supercell_matrices": {"144 sites": [[-1, -2, -1], [1, -2, 1], [-2, 1, 1]], "72 sites": [[-1, 1, 1], [-1, -1, 1], [1, 0, 2]]}}, "run_times": ["r²SCAN relaxation, force constants and local modes, in VASP, in the small cell (72 atoms): 3,281 s on 16 vCPUs (Intel Xeon).", "r²SCAN relaxation, force constants and local modes, in VASP, in the main cell (144 atoms): 16,557 s on 16 vCPUs (AMD EPYC).", "r²SCAN relaxation and displacements, in VASP, in the small cell (72 atoms): 1,973 s on 16 vCPUs (AMD EPYC).", "HSE06 relaxation and displacements, in VASP, in the small cell (72 atoms): 4,154 s on 32 vCPUs (Intel Xeon).", "PBEsol relaxation and displacements, in VASP, in the small cell (72 atoms): 891 s on 16 vCPUs (AMD EPYC).", "RPBE relaxation and displacements, in VASP, in the small cell (72 atoms): 778 s on 16 vCPUs (AMD EPYC).", "r²SCAN single point at another spin, in VASP, in the small cell (72 atoms): 264 s on 16 vCPUs (Intel Xeon)."]}